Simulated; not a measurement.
{"series": "A free film of a compound in the phase wurtzite (P6₃mc) with (0001) faces, 6 layers of cations thick, in a 2×2 cell, at its crystal's own lattice, with 4 × (NH2⁻ added on the polarisation's positive face and H⁺ added on its negative one) in the cell", "what_changes": "the compound", "about": "These values are gathered from the members' own records, and the series may have further members that aren't given here. A pair of members is compared in the methods that have both. The methods disagree on it if two put it in opposite orders, each by more than any stated margin, and it's otherwise too close to tell if one is within that margin. Signs are counted likewise. A percentage is null where the mean size is within the margin. Agreement between methods doesn't show that they're right.", "quantities": [{"quantity": "the film's energy over the compound's usual crystal, against free NH3 at 0 K, in meV per cation", "methods_and_checks": ["Single points, in VASP unless another code is named, on r²SCAN+rVV10 structures that the learned potential PET-MAD searched, at 0 K with static nuclei. One-shot HSE06 is HSE06's energy and levels on r²SCAN+rVV10's orbitals, without self-consistency. It hasn't been checked against measurements. A search with twice the effort, from another seed, found a lower form, by over 0.02 J/m², in 3 of 34 films with an ending or moved ions that keep their phase. The largest gain was 0.09 J/m², or 8% of their mean surface energy. The records give the forms so found, but a film with no such start may have missed as much."], "members": [{"member": "AlN", "note": "Its faces have over 11 μC/cm² of uncancelled charge. The gap of the film is closed in r²SCAN+rVV10, so electrons may have moved between its faces or into empty states. Its k-mesh is then too coarse, so its energies and the vacuum's step are unsure, and no band edge is given. The bare film that its change counts from is only metastable, 0.69 J/m² over one that has left the phase, in r²SCAN+rVV10.", "r²SCAN+rVV10": 170.6, "r²SCAN": 165.0, "PBEsol": 147.4, "LDA": 108.2}, {"member": "GaN", "note": "Its faces have over 11 μC/cm² of uncancelled charge. The gap of the film is closed in r²SCAN+rVV10, so electrons may have moved between its faces or into empty states. Its k-mesh is then too coarse, so its energies and the vacuum's step are unsure, and no band edge is given.", "r²SCAN+rVV10": 123.9, "r²SCAN": 113.3, "PBEsol": 94.3, "LDA": 58.3}, {"member": "ZnO", "note": "Its faces have over 11 μC/cm² of uncancelled charge. The bare film that its change counts from is only metastable, 0.14 J/m² over one that has left the phase, in r²SCAN+rVV10. Some of its molecules are on no cation, and its levels depend on how those are turned, so they aren't compared.", "r²SCAN+rVV10": 212.9, "r²SCAN": 203.6, "PBEsol": 157.7, "LDA": 140.0, "one-shot HSE06": 198.3}], "agreement": {"margin": 3.0, "all methods": {"on_each_member's_sign": {"agree": 3, "disagree": 0}, "on_each_pair's_order": {"agree": 3, "disagree": 0}}, "r²SCAN against r²SCAN+rVV10": {"on_each_member's_sign": {"agree": 3, "disagree": 0}, "on_each_pair's_order": {"agree": 3, "disagree": 0}, "mean_difference": -8.5, "mean_absolute_difference_as_percent_of_the_mean_size": 5.0, "mean_absolute_difference_in_changes_between_members_as_percent_of_their_mean_size": 5.6}, "PBEsol against r²SCAN+rVV10": {"on_each_member's_sign": {"agree": 3, "disagree": 0}, "on_each_pair's_order": {"agree": 3, "disagree": 0}, "mean_difference": -36.0, "mean_absolute_difference_as_percent_of_the_mean_size": 21.3, "mean_absolute_difference_in_changes_between_members_as_percent_of_their_mean_size": 36.0}, "LDA against r²SCAN+rVV10": {"on_each_member's_sign": {"agree": 3, "disagree": 0}, "on_each_pair's_order": {"agree": 3, "disagree": 0}, "mean_difference": -67.0, "mean_absolute_difference_as_percent_of_the_mean_size": 39.6, "mean_absolute_difference_in_changes_between_members_as_percent_of_their_mean_size": 11.8}}}, {"quantity": "the energy of the change from the bare film, against free NH3 at 0 K, in eV for each pair of charges", "methods_and_checks": ["Single points, in VASP unless another code is named, on r²SCAN+rVV10 structures that the learned potential PET-MAD searched, at 0 K with static nuclei. One-shot HSE06 is HSE06's energy and levels on r²SCAN+rVV10's orbitals, without self-consistency. It hasn't been checked against measurements. A search with twice the effort, from another seed, found a lower form, by over 0.02 J/m², in 3 of 34 films with an ending or moved ions that keep their phase. The largest gain was 0.09 J/m², or 8% of their mean surface energy. The records give the forms so found, but a film with no such start may have missed as much."], "members": [{"member": "AlN", "note": "Its faces have over 11 μC/cm² of uncancelled charge. The gap of the film is closed in r²SCAN+rVV10, so electrons may have moved between its faces or into empty states. Its k-mesh is then too coarse, so its energies and the vacuum's step are unsure, and no band edge is given. The bare film that its change counts from is only metastable, 0.69 J/m² over one that has left the phase, in r²SCAN+rVV10.", "r²SCAN+rVV10": -3.139, "r²SCAN": -2.994, "PBEsol": -2.872, "LDA": -3.21}, {"member": "GaN", "note": "Its faces have over 11 μC/cm² of uncancelled charge. The gap of the film is closed in r²SCAN+rVV10, so electrons may have moved between its faces or into empty states. Its k-mesh is then too coarse, so its energies and the vacuum's step are unsure, and no band edge is given.", "r²SCAN+rVV10": -3.101, "r²SCAN": -2.934, "PBEsol": -2.816, "LDA": -3.183}, {"member": "ZnO", "note": "Its faces have over 11 μC/cm² of uncancelled charge. The bare film that its change counts from is only metastable, 0.14 J/m² over one that has left the phase, in r²SCAN+rVV10. Some of its molecules are on no cation, and its levels depend on how those are turned, so they aren't compared.", "r²SCAN+rVV10": -0.97, "r²SCAN": -0.867, "PBEsol": -0.922, "LDA": -1.036}], "agreement": {"margin": 0.03, "all methods": {"on_each_member's_sign": {"agree": 3, "disagree": 0}, "on_each_pair's_order": {"agree": 2, "disagree": 0, "too_close_to_tell": 1}}, "r²SCAN against r²SCAN+rVV10": {"on_each_member's_sign": {"agree": 3, "disagree": 0}, "on_each_pair's_order": {"agree": 3, "disagree": 0}, "mean_difference": 0.138, "mean_absolute_difference_as_percent_of_the_mean_size": 5.8, "mean_absolute_difference_in_changes_between_members_as_percent_of_their_mean_size": 3.0}, "PBEsol against r²SCAN+rVV10": {"on_each_member's_sign": {"agree": 3, "disagree": 0}, "on_each_pair's_order": {"agree": 3, "disagree": 0}, "mean_difference": 0.2, "mean_absolute_difference_as_percent_of_the_mean_size": 8.3, "mean_absolute_difference_in_changes_between_members_as_percent_of_their_mean_size": 10.9}, "LDA against r²SCAN+rVV10": {"on_each_member's_sign": {"agree": 3, "disagree": 0}, "on_each_pair's_order": {"agree": 2, "disagree": 0, "too_close_to_tell": 1}, "mean_difference": -0.073, "mean_absolute_difference_as_percent_of_the_mean_size": 3.0, "mean_absolute_difference_in_changes_between_members_as_percent_of_their_mean_size": 0.7}}}, {"quantity": "the vacuum's level beside the polarisation's negative face, over that beside its positive one, in eV", "methods_and_checks": ["Single points, in VASP unless another code is named, on r²SCAN+rVV10 structures that the learned potential PET-MAD searched, at 0 K with static nuclei. One-shot HSE06 is HSE06's energy and levels on r²SCAN+rVV10's orbitals, without self-consistency. It hasn't been checked against measurements. A search with twice the effort, from another seed, found a lower form, by over 0.02 J/m², in 3 of 34 films with an ending or moved ions that keep their phase. The largest gain was 0.09 J/m², or 8% of their mean surface energy. The records give the forms so found, but a film with no such start may have missed as much. With hydrogen on the faces, the levels depend on which of several nearly tied arrangements is lowest. In 33 of our first 94 watered films with several forms, those within 0.1 eV of each other differed by over 0.5 eV in the vacuum's step, and by up to 1.9 eV, or 30% of an ionisation energy."], "members": [{"member": "AlN", "note": "Its faces have over 11 μC/cm² of uncancelled charge. The gap of the film is closed in r²SCAN+rVV10, so electrons may have moved between its faces or into empty states. Its k-mesh is then too coarse, so its energies and the vacuum's step are unsure, and no band edge is given. The bare film that its change counts from is only metastable, 0.69 J/m² over one that has left the phase, in r²SCAN+rVV10.", "r²SCAN+rVV10": -2.48, "r²SCAN": -2.37, "PBEsol": -2.42, "LDA": -2.51}, {"member": "GaN", "note": "Its faces have over 11 μC/cm² of uncancelled charge. The gap of the film is closed in r²SCAN+rVV10, so electrons may have moved between its faces or into empty states. Its k-mesh is then too coarse, so its energies and the vacuum's step are unsure, and no band edge is given.", "r²SCAN+rVV10": -3.55, "r²SCAN": -3.69, "PBEsol": -3.44, "LDA": -3.46}], "agreement": {"margin": 0.05, "all methods": {"on_each_member's_sign": {"agree": 2, "disagree": 0}, "on_each_pair's_order": {"agree": 1, "disagree": 0}}, "r²SCAN against r²SCAN+rVV10": {"on_each_member's_sign": {"agree": 2, "disagree": 0}, "on_each_pair's_order": {"agree": 1, "disagree": 0}, "mean_difference": -0.015, "mean_absolute_difference_as_percent_of_the_mean_size": 4.1, "mean_absolute_difference_in_changes_between_members_as_percent_of_their_mean_size": 23.4}, "PBEsol against r²SCAN+rVV10": {"on_each_member's_sign": {"agree": 2, "disagree": 0}, "on_each_pair's_order": {"agree": 1, "disagree": 0}, "mean_difference": 0.085, "mean_absolute_difference_as_percent_of_the_mean_size": 2.8, "mean_absolute_difference_in_changes_between_members_as_percent_of_their_mean_size": 4.7}, "LDA against r²SCAN+rVV10": {"on_each_member's_sign": {"agree": 2, "disagree": 0}, "on_each_pair's_order": {"agree": 1, "disagree": 0}, "mean_difference": 0.03, "mean_absolute_difference_as_percent_of_the_mean_size": 2.0, "mean_absolute_difference_in_changes_between_members_as_percent_of_their_mean_size": 11.2}}}, {"quantity": "the polar shift in the film's middle, as a percentage of the crystal's", "methods_and_checks": ["Single points, in VASP unless another code is named, on r²SCAN+rVV10 structures that the learned potential PET-MAD searched, at 0 K with static nuclei. One-shot HSE06 is HSE06's energy and levels on r²SCAN+rVV10's orbitals, without self-consistency. It hasn't been checked against measurements. A search with twice the effort, from another seed, found a lower form, by over 0.02 J/m², in 3 of 34 films with an ending or moved ions that keep their phase. The largest gain was 0.09 J/m², or 8% of their mean surface energy. The records give the forms so found, but a film with no such start may have missed as much. With hydrogen on the faces, the levels depend on which of several nearly tied arrangements is lowest. In 33 of our first 94 watered films with several forms, those within 0.1 eV of each other differed by over 0.5 eV in the vacuum's step, and by up to 1.9 eV, or 30% of an ionisation energy."], "members": [{"member": "AlN", "note": "Its faces have over 11 μC/cm² of uncancelled charge. The gap of the film is closed in r²SCAN+rVV10, so electrons may have moved between its faces or into empty states. Its k-mesh is then too coarse, so its energies and the vacuum's step are unsure, and no band edge is given. The bare film that its change counts from is only metastable, 0.69 J/m² over one that has left the phase, in r²SCAN+rVV10.", "r²SCAN+rVV10": 113.0}, {"member": "GaN", "note": "Its faces have over 11 μC/cm² of uncancelled charge. The gap of the film is closed in r²SCAN+rVV10, so electrons may have moved between its faces or into empty states. Its k-mesh is then too coarse, so its energies and the vacuum's step are unsure, and no band edge is given.", "r²SCAN+rVV10": 110.0}, {"member": "ZnO", "note": "Its faces have over 11 μC/cm² of uncancelled charge. The bare film that its change counts from is only metastable, 0.14 J/m² over one that has left the phase, in r²SCAN+rVV10. Some of its molecules are on no cation, and its levels depend on how those are turned, so they aren't compared.", "r²SCAN+rVV10": 103.0}]}]}